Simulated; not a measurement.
{"material": "Pnnm CuSe₂(101) on F-43m AlAs(100)", "family": "metals on semiconductors and insulators", "design": {"substrate": "AlAs", "film": "CuSe2", "fit": 1}, "method": "One abrupt interface between two stoichiometric slabs in vacuum, at 0 K, with the film strained to the substrate. Indices are on the axes of each space group's standard setting. Each crystal was relaxed beforehand in r²SCAN+rVV10 in VASP. The learned potential PET-MAD ranked its faces and endings, and with D3 chose the arrangement, and but for magnetic metals and some other magnets set the film's thinning and inner displacements and each slab's far face, which DFT holds as they are. r²SCAN+rVV10 in our DFT code (PAW, 480 eV, dipole correction) relaxed up to 6 Å on each side of the interface, and the same atoms of each slab alone, for up to three pairs of endings. The values are those of the pair with the highest work of separation less the cost of its two cuts, which is the potential's less what the bare slabs gain in DFT. Band edges are those of the unstrained bulk crystals in HSE06, plus any spin–orbit shift from r²SCAN in VASP, lined up by the atoms' potentials in each slab's middle, and followed to the interface along any field there.", "check_against_measurements": {"summary": "The barriers were compared with published measurements on 249 pairs, whatever face was measured and with a pair's two barriers related by its measured gap, and were 0.45 eV off for electrons and 0.53 for holes (root mean square), with the largest misses on wide gaps. Their differences between two substrates under one metal beat predicting none, though for electrons only narrowly without the gaps of over 5 eV, but those between two metals on one substrate didn't: they were 0.44 eV off against 0.38, though 70% of those measured at 0.2 eV or more had the right sign. The works were compared with those of 62 pairs, mostly from liquid drops on ceramics or glass and then raised by 28% (the median by which the solid metals' calculated surface energies exceed their liquids' measured surface tensions), and were 0.76 J/m² too high on average, most of all on nitrides, SiC and diamond, and their differences were worse than predicting none (1.04 against 0.54 J/m²). The dipole is unchecked. Where two metals' barriers were calculated to differ by 0.65 eV or more, the measured difference was typically a third of that, so a ranking of metals is the calculation's, and may not hold in real contacts. The 25 electron barriers that were calculated at 0.6 eV or less, with 1.5 eV or more for holes, were 0.5 eV too low on average. About a fifth of the library was added after this comparison: most of its magnets, ordered alloys and semimetals, every crystal of over 24 atoms, and those with Pr, Nd or a noble gas. Eleven electron barriers with those metals, seven of them Cr's, were then 0.77 eV off, or 0.43 without Cr on BN, which was 2.2 eV too low. Three more were stopped unfinished.", "properties": {"electron barrier": {"bar": "missed, with an error in a change of substrate of 0.63 eV, against a bar of 0.40 and 1.31 for predicting no change", "least_change_taken_as_resolved": "0.65 eV"}, "hole barrier": {"bar": "missed, with an error in a change of substrate of 0.80 eV, against a bar of 0.40 and 1.71 for predicting no change", "least_change_taken_as_resolved": "0.8 eV"}}, "failed": {"a barrier's change between two metals on one substrate": "an error of 0.44 eV, against a bar of 0.40 and 0.38 for predicting no change", "work of separation": "an error in a change of 1.04 J/m², against a bar of 0.45 and 0.54 for predicting no change"}}, "known_limit": "Against measurements of liquid metals on crystals with a gap, this method's works of separation did worse than predicting no change. They are those of ideal, clean faces, and can be many times the measured ones, above all on diamond, SiC and nitrides. Our DFT code often warns that a k-mesh, which is shifted off Γ, lacks the crystal's symmetry. For 107 bulk crystals with that warning, the HSE06 gaps were within 0.1 eV of VASP's. Its effect on the slabs is untested.", "warnings": ["Nothing tests how far the two crystals would react in time, or whether this interface could be grown. Other faces, endings or oxygen contents can give very different values."], "caution": "Some of these results are doubtful; see the notes after them.", "substrate": {"formula": "AlAs", "space_group": "F-43m", "lattice_lengths_A": [5.667, 5.667, 5.667], "face": "(100)", "cells_in_the_ending": 2, "outer_planes_before_relaxing": "As, Al₂ at 1.4 Å, As₂ at 2.8 Å", "on_the_relaxed_bare_face": "each element's outermost atom lies at a depth of 0.0 Å for As and 1.8 Å for Al", "hse06_gap_eV": 1.98, "r2scan_rvv10_gap_without_spin_orbit_coupling_eV": 1.76, "spin_orbit_coupling_included": true, "bare_ionisation_energy_eV": 6.67, "bare_electron_affinity_eV": 4.69}, "film": {"formula": "CuSe2", "space_group": "Pnnm", "lattice_lengths_A": [5.006, 6.195, 3.737], "face": "(101)", "cells_in_the_ending": 1, "outer_planes_before_relaxing": "Se₂, Cu₂ at 0.6 Å, Se₂ at 1.1 Å, Se₂ at 3.0 Å", "on_the_relaxed_bare_face": "each element's outermost atom lies at a depth of 0.0 Å for Se and 0.7 Å for Cu", "note": "The lattice lengths are the unstrained crystal's, and the bare levels the strained film's.", "bare_work_function_eV": 5.29}, "fit": "4 cells of CuSe₂(101) on 10 of AlAs(100), with [10-1] along [02-1], in 160.6 Å² and 236 atoms; the film is strained by +2.3% and +1.4% in the plane and −2.0% along its normal", "values": {"electron_barrier_eV": 1.13, "hole_barrier_eV": 0.85, "work_of_separation_J_per_m2": 1.21, "shortest_distance_across_A": 2.35, "interface_dipole_eV": -0.52}, "standard_errors": {"work_of_separation_J_per_m2": 0.16, "electron_barrier_eV": 0.2, "hole_barrier_eV": 0.2, "interface_dipole_eV": 0.27}, "definitions": {"electron_barrier_eV": "The substrate's conduction edge less the Fermi level.", "hole_barrier_eV": "The Fermi level less the substrate's valence edge.", "work_of_separation_J_per_m2": "The energy to part the interface into two relaxed slabs, with the film still strained.", "shortest_distance_across_A": "The shortest distance between an atom of the substrate and one of the film.", "interface_dipole_eV": "How far joining raises the film's levels against the substrate's, from where a common vacuum level puts them.", "standard_errors": "Rough allowances for tied endings, a field in a slab, charge in r²SCAN's bands or a semimetal's gap on the k-mesh. They aren't statistical, and leave out the method's own error."}, "search": ["the learned potential PET-MAD, with D3's dispersion, relaxed 32 placings of 2 pairs of endings, and has a work of separation of 1.10 J/m² for this one", "AlAs(100) is made neutral by a partly filled outer plane, and ends, before relaxing and in 2 cells of its face, in As, Al₂ at 1.4 Å, As₂ at 2.8 Å", "CuSe₂ ends, before relaxing and in one cell of its face, in Se₂, Cu₂ at 0.6 Å, Se₂ at 1.1 Å, Se₂ at 3.0 Å"], "other_endings": ["in the same DFT with AlAs ending in Al, As₂ at 1.4 Å, Al₂ at 2.8 Å, which ranks 0.01 J/m² behind: electron barrier 1.52 eV, hole barrier 0.46 eV, dipole +0.02 eV and work of separation 0.89 J/m², with a bare ionisation energy of 5.73 eV for AlAs and Cu–As nearest across (its joined cell's furthest atom, of Se, moved 3.11 Å; less sure, for a rearranged joined cell, a rearranged bare slab and the start of a reaction or of mixing)", "another pair of endings ties with the first, in this ranking or in the potential's alone, so its values could have come first"], "bonding": "shortest distance across 2.35 Å (Se–Al, the film's atom first); contacts within 1.17 times their covalent radii and 0.7 Å of both atoms' shortest: Se–Al 5.0 per nm² at 2.35–2.64 Å, Cu–As 2.5 per nm² at 2.41–2.52 Å, Se–As 3.1 per nm² at 2.42–2.59 Å", "structure": {"cell_A": [[-4.007, 12.022, 0.0], [-12.022, -4.007, 0.0], [0.0, 0.0, 44.8]], "symbols": "As Al Al As As Al Al As As Al Al As As Al Al As As Al Al As As Al Al As As Al Al As As Al Al As As Al Al As As Al Al As As Al Al As As Al Al As As Al Al As As Al Al As As Al Al As As Al Al As As Al Al As As Al Al As As Al Al As As Al Al As As Al Al As As Al Al As As Al Al As As Al Al As As Al Al As As Al Al As As Al Al As As Al Al As As Al Al As As Al Al As As Al Al As As Al Al As As Al Al As As Al Al As As Al Al As Se Se Cu Cu Se Se Se Se Cu Cu Se Se Se Se Cu Cu Se Se Se Se Cu Cu Se Se Se Se Cu Cu Se Se Se Se Cu Cu Se Se Se Se Cu Cu Se Se Se Se Cu Cu Se Se Se Se Cu Cu Se Se Se Se Cu Cu Se Se Se Se Cu Cu Se Se Se Se Cu Cu Se Se Se Se Cu Cu Se Se Se Se Cu Cu Se Se Se Se Cu Cu Se Se Se Se Cu Cu Se Se", "substrate_atoms": 140, "positions_from_the_learned_potential_A": [[-10.02, 3.98, 6.67], [-11.5, 4.01, 8.46], [-8.54, 4.01, 8.47], [-8.01, 6.01, 9.78], [-8.01, 2.0, 9.78], [-10.02, 6.03, 11.21], [-10.02, 1.98, 11.21], [-10.02, 4.01, 12.62], [-6.01, 4.01, 12.62], [-8.01, 0.0, 14.04], [-8.01, 4.01, 14.04], [-8.01, 6.01, 15.46], [-8.01, 2.0, 15.46], [-10.02, 6.01, 16.87], [-10.02, 2.0, 16.87], [-10.02, 4.01, 18.29], [-6.01, 4.01, 18.29], [-8.01, 0.0, 19.71], [-8.01, 4.01, 19.71], [-8.01, 6.0, 21.09], [-8.09, 1.99, 21.15], [-6.02, 1.94, 22.44], [-5.99, 5.99, 22.45], [-9.96, 4.12, 24.09], [-6.02, 3.94, 23.81], [-7.97, -0.52, 25.23], [-7.85, 3.9, 25.4], [-7.52, 1.65, 26.52], [-14.02, 7.99, 6.67], [-15.51, 8.01, 8.46], [-12.55, 8.02, 8.47], [-8.01, -2.0, 9.78], [-12.02, 6.01, 9.78], [-10.02, -1.98, 11.21], [-14.02, 5.99, 11.21], [-14.03, 8.01, 12.62], [-10.02, 8.01, 12.62], [-12.02, 4.01, 14.04], [-12.02, 8.01, 14.04], [-8.01, -2.0, 15.46], [-12.02, 6.01, 15.46], [-10.02, -2.0, 16.87], [-14.03, 6.01, 16.87], [-14.03, 8.01, 18.29], [-10.02, 8.01, 18.29], [-12.02, 4.01, 19.71], [-12.02, 8.01, 19.71], [-8.06, -1.99, 21.16], [-12.02, 5.99, 21.12], [-10.01, 6.0, 22.5], [-9.98, 10.0, 22.48], [-13.98, 8.05, 23.95], [-10.01, 7.98, 23.86], [-11.95, 4.48, 25.51], [-11.9, 8.79, 25.31], [-12.46, 6.71, 26.58], [-2.0, 3.98, 6.67], [-3.48, 4.01, 8.46], [-12.55, 0.0, 8.47], [-12.02, 2.0, 9.78], [-12.02, -2.0, 9.78], [-14.03, 2.03, 11.21], [-2.0, 1.98, 11.21], [-2.0, 4.01, 12.62], [-10.02, 0.0, 12.62], [-0.0, 0.0, 14.04], [-12.02, 0.0, 14.04], [-12.02, 2.0, 15.46], [-12.02, -2.0, 15.46], [-14.03, 2.0, 16.87], [-2.0, 2.0, 16.87], [-2.0, 4.01, 18.29], [-10.02, 0.0, 18.29], [-0.0, 0.0, 19.71], [-12.02, 0.0, 19.71], [-11.99, 2.02, 21.16], [-12.08, -2.0, 21.13], [-10.11, -1.96, 22.57], [-10.05, 2.03, 22.68], [-2.02, 4.02, 23.97], [-10.14, 0.02, 24.13], [-4.0, 11.76, 25.27], [-12.2, -0.17, 25.56], [-12.25, -2.35, 26.77], [-6.01, 7.99, 6.67], [-7.49, 8.01, 8.46], [-4.53, 8.02, 8.47], [-4.01, 10.02, 9.78], [-4.0, 6.01, 9.78], [-6.01, 10.04, 11.21], [-6.01, 5.99, 11.21], [-6.01, 8.01, 12.62], [-14.03, 4.01, 12.62], [-4.01, 4.01, 14.04], [-4.01, 8.01, 14.04], [-4.01, 10.02, 15.46], [-4.01, 6.01, 15.46], [-6.01, 10.02, 16.87], [-6.01, 6.01, 16.87], [-6.01, 8.01, 18.29], [-14.03, 4.01, 18.29], [-4.01, 4.01, 19.71], [-4.01, 8.01, 19.71], [-3.95, 10.02, 21.12], [-3.94, 6.01, 21.13], [-13.97, 2.05, 22.59], [-13.98, 6.02, 22.58], [-5.98, 8.04, 23.74], [-13.96, 4.03, 24.09], [-4.09, 4.11, 25.23], [-4.11, 8.09, 25.29], [-4.47, 6.08, 26.66], [-6.01, -0.02, 6.67], [-7.49, -0.0, 8.46], [-4.53, 0.0, 8.47], [-4.01, 2.0, 9.78], [-8.01, 10.02, 9.78], [-6.01, 2.03, 11.21], [-10.02, 9.99, 11.21], [-6.01, 0.0, 12.62], [-2.0, 0.0, 12.62], [-8.01, 8.01, 14.04], [-4.01, 0.0, 14.04], [-4.01, 2.0, 15.46], [-8.01, 10.02, 15.46], [-6.01, 2.0, 16.87], [-6.01, -2.0, 16.87], [-6.01, 0.0, 18.29], [-2.0, 0.0, 18.29], [-8.01, 8.01, 19.71], [-4.01, 0.0, 19.71], [-4.0, 2.0, 21.1], [-8.01, 10.02, 21.06], [-6.0, 10.08, 22.43], [-2.05, 1.98, 22.57], [-5.97, -0.01, 23.88], [-2.07, -0.05, 23.98], [-7.9, 7.87, 25.2], [-4.07, -0.47, 25.39], [-9.05, 9.54, 26.47], [-14.69, 8.2, 38.13], [-3.24, 8.68, 38.13], [-3.08, 6.28, 37.38], [-13.38, 6.19, 37.38], [-11.76, 4.15, 37.17], [-11.17, 7.68, 37.17], [-13.99, 6.09, 35.04], [-2.54, 6.57, 35.04], [-4.56, 10.05, 34.69], [-12.46, 4.08, 34.68], [-13.07, 8.01, 34.07], [-10.44, 5.55, 34.07], [-13.25, 3.98, 32.22], [-3.96, 10.43, 32.11], [-3.68, 8.01, 31.51], [-13.93, 7.97, 31.69], [-12.37, 5.9, 31.23], [-11.73, 9.44, 31.19], [-14.75, 8.09, 29.34], [-3.05, 8.57, 29.15], [-3.07, 6.28, 28.61], [-13.29, 6.14, 28.95], [-11.48, 3.28, 27.54], [-11.16, 7.26, 28.51], [-12.69, 2.19, 38.13], [-1.24, 2.67, 38.13], [-1.08, 0.27, 37.38], [-11.38, 0.18, 37.38], [-9.76, -1.86, 37.17], [-9.16, 1.67, 37.17], [-11.99, 0.08, 35.04], [-0.53, 0.56, 35.04], [-2.56, 4.04, 34.69], [-10.46, -1.93, 34.68], [-11.06, 2.0, 34.07], [-8.44, -0.46, 34.07], [-11.31, -1.99, 32.33], [-1.89, 4.61, 32.02], [-1.79, 1.83, 31.8], [-11.86, 1.87, 31.81], [-10.43, -0.09, 31.19], [-9.89, 3.31, 31.35], [-12.78, 1.27, 27.58], [-1.49, 2.74, 29.66], [-1.17, 0.54, 28.83], [-11.43, -0.21, 29.04], [-10.14, -2.08, 27.89], [-9.14, 1.4, 28.29], [-8.68, 10.2, 38.13], [-9.25, 6.67, 38.13], [-9.09, 4.28, 37.38], [-7.37, 8.19, 37.38], [-5.75, 6.15, 37.17], [-5.16, 9.69, 37.17], [-7.98, 8.09, 35.04], [-8.55, 4.57, 35.04], [-10.57, 8.05, 34.69], [-6.45, 6.09, 34.68], [-7.05, 10.02, 34.07], [-4.43, 7.55, 34.07], [-7.21, 5.95, 32.25], [-9.85, 8.45, 32.22], [-9.79, 5.91, 31.7], [-7.76, 9.84, 31.73], [-6.38, 7.79, 31.0], [-5.83, 11.31, 30.93], [-8.15, 9.68, 28.7], [-9.3, 5.83, 29.28], [-8.69, 3.5, 29.32], [-7.54, 7.37, 28.97], [-7.04, 6.03, 26.72], [-4.41, 9.93, 26.73], [-6.68, 4.19, 38.13], [-7.25, 0.66, 38.13], [-7.09, -1.73, 37.38], [-5.37, 2.18, 37.38], [-3.75, 0.14, 37.17], [-3.15, 3.68, 37.17], [-5.98, 2.08, 35.04], [-6.54, -1.45, 35.04], [-8.57, 2.04, 34.69], [-4.45, 0.08, 34.68], [-5.05, 4.01, 34.07], [-2.43, 1.54, 34.07], [-5.17, -0.04, 32.2], [-7.97, 2.36, 32.33], [-7.76, -0.08, 31.69], [-5.83, 3.84, 31.71], [-4.31, 1.86, 31.16], [-3.67, 5.61, 30.87], [-6.41, 3.93, 29.4], [-7.18, 0.15, 29.32], [-10.47, 9.84, 29.2], [-5.78, 1.88, 28.24], [-3.64, 0.53, 27.6], [-3.76, 2.93, 27.31]], "relaxed_positions_A": [[-10.02, 3.98, 6.67], [-11.5, 4.01, 8.46], [-8.54, 4.01, 8.47], [-8.01, 6.01, 9.78], [-8.01, 2.0, 9.78], [-10.02, 6.03, 11.21], [-10.02, 1.98, 11.21], [-10.02, 4.01, 12.62], [-6.01, 4.01, 12.62], [-8.01, 0.0, 14.04], [-8.01, 4.01, 14.04], [-8.01, 6.01, 15.46], [-8.01, 2.0, 15.46], [-10.02, 6.01, 16.87], [-10.02, 2.0, 16.87], [-10.02, 4.01, 18.29], [-6.01, 4.01, 18.29], [-8.01, 0.0, 19.71], [-8.01, 4.01, 19.71], [-8.02, 6.01, 21.09], [-8.09, 2.0, 21.14], [-6.04, 1.94, 22.46], [-6.0, 6.0, 22.45], [-9.96, 4.1, 24.07], [-6.04, 3.95, 23.81], [-8.0, -0.52, 25.24], [-7.87, 3.91, 25.41], [-7.49, 1.65, 26.48], [-14.02, 7.99, 6.67], [-15.51, 8.01, 8.46], [-12.55, 8.02, 8.47], [-8.01, -2.0, 9.78], [-12.02, 6.01, 9.78], [-10.02, -1.98, 11.21], [-14.02, 5.99, 11.21], [-14.03, 8.01, 12.62], [-10.02, 8.01, 12.62], [-12.02, 4.01, 14.04], [-12.02, 8.01, 14.04], [-8.01, -2.0, 15.46], [-12.02, 6.01, 15.46], [-10.02, -2.0, 16.87], [-14.03, 6.01, 16.87], [-14.03, 8.01, 18.29], [-10.02, 8.01, 18.29], [-12.02, 4.01, 19.71], [-12.02, 8.01, 19.71], [-8.06, -1.99, 21.15], [-12.02, 5.99, 21.11], [-10.02, 6.01, 22.51], [-9.98, 9.98, 22.49], [-14.02, 8.06, 23.93], [-10.02, 7.98, 23.91], [-11.95, 4.43, 25.49], [-11.99, 8.77, 25.31], [-12.51, 6.63, 26.58], [-2.0, 3.98, 6.67], [-3.48, 4.01, 8.46], [-12.55, 0.0, 8.47], [-12.02, 2.0, 9.78], [-12.02, -2.0, 9.78], [-14.03, 2.03, 11.21], [-2.0, 1.98, 11.21], [-2.0, 4.01, 12.62], [-10.02, 0.0, 12.62], [0.0, 0.0, 14.04], [-12.02, 0.0, 14.04], [-12.02, 2.0, 15.46], [-12.02, -2.0, 15.46], [-14.03, 2.0, 16.87], [-2.0, 2.0, 16.87], [-2.0, 4.01, 18.29], [-10.02, 0.0, 18.29], [0.0, 0.0, 19.71], [-12.02, 0.0, 19.71], [-11.99, 2.02, 21.15], [-12.08, -2.0, 21.11], [-10.13, -1.95, 22.57], [-10.05, 2.02, 22.68], [-2.01, 4.02, 23.96], [-10.16, 0.02, 24.12], [-4.01, 11.81, 25.28], [-12.21, -0.15, 25.58], [-12.24, -2.32, 26.84], [-6.01, 7.99, 6.67], [-7.49, 8.01, 8.46], [-4.53, 8.02, 8.47], [-4.01, 10.02, 9.78], [-4.0, 6.01, 9.78], [-6.01, 10.04, 11.21], [-6.01, 5.99, 11.21], [-6.01, 8.01, 12.62], [-14.03, 4.01, 12.62], [-4.01, 4.01, 14.04], [-4.01, 8.01, 14.04], [-4.01, 10.02, 15.46], [-4.01, 6.01, 15.46], [-6.01, 10.02, 16.87], [-6.01, 6.01, 16.87], [-6.01, 8.01, 18.29], [-14.03, 4.01, 18.29], [-4.01, 4.01, 19.71], [-4.01, 8.01, 19.71], [-3.96, 10.02, 21.12], [-3.95, 6.01, 21.13], [-13.97, 2.05, 22.59], [-13.99, 6.02, 22.58], [-5.98, 8.05, 23.77], [-13.97, 4.03, 24.09], [-4.09, 4.14, 25.21], [-4.1, 8.13, 25.31], [-4.47, 6.1, 26.67], [-6.01, -0.02, 6.67], [-7.49, -0.0, 8.46], [-4.53, 0.0, 8.47], [-4.01, 2.0, 9.78], [-8.01, 10.02, 9.78], [-6.01, 2.03, 11.21], [-10.02, 9.99, 11.21], [-6.01, 0.0, 12.62], [-2.0, 0.0, 12.62], [-8.01, 8.01, 14.04], [-4.01, 0.0, 14.04], [-4.01, 2.0, 15.46], [-8.01, 10.02, 15.46], [-6.01, 2.0, 16.87], [-6.01, -2.0, 16.87], [-6.01, 0.0, 18.29], [-2.0, 0.0, 18.29], [-8.01, 8.01, 19.71], [-4.01, 0.0, 19.71], [-4.02, 2.0, 21.09], [-8.01, 10.02, 21.06], [-6.01, 10.08, 22.45], [-2.06, 1.99, 22.55], [-5.97, -0.03, 23.88], [-2.08, -0.02, 23.96], [-7.9, 7.9, 25.24], [-4.07, -0.42, 25.39], [-9.0, 9.61, 26.53], [-14.69, 8.22, 38.16], [-3.24, 8.69, 38.16], [-3.08, 6.29, 37.42], [-13.38, 6.2, 37.41], [-11.76, 4.16, 37.2], [-11.17, 7.7, 37.2], [-13.99, 6.1, 35.07], [-2.53, 6.58, 35.08], [-4.56, 10.07, 34.72], [-12.46, 4.1, 34.71], [-13.06, 8.03, 34.1], [-10.44, 5.56, 34.1], [-13.23, 3.97, 32.21], [-3.95, 10.41, 32.16], [-3.65, 8.0, 31.54], [-13.94, 7.96, 31.73], [-12.38, 5.92, 31.21], [-11.68, 9.46, 31.18], [-14.69, 8.05, 29.4], [-2.95, 8.52, 29.19], [-3.04, 6.24, 28.6], [-13.15, 6.08, 28.94], [-11.46, 3.27, 27.55], [-11.05, 7.27, 28.4], [-12.69, 2.2, 38.16], [-1.23, 2.68, 38.16], [-1.08, 0.28, 37.42], [-11.38, 0.19, 37.41], [-9.76, -1.85, 37.2], [-9.16, 1.69, 37.2], [-11.99, 0.09, 35.07], [-0.53, 0.57, 35.08], [-2.55, 4.06, 34.72], [-10.45, -1.91, 34.71], [-11.06, 2.02, 34.1], [-8.44, -0.45, 34.1], [-11.3, -1.99, 32.35], [-1.86, 4.57, 31.99], [-1.82, 1.77, 31.82], [-11.85, 1.89, 31.79], [-10.43, -0.08, 31.26], [-9.85, 3.33, 31.38], [-12.76, 1.25, 27.61], [-1.53, 2.71, 29.69], [-1.07, 0.51, 28.9], [-11.44, -0.24, 29.12], [-10.11, -2.1, 27.95], [-9.08, 1.35, 28.29], [-8.68, 10.22, 38.16], [-9.25, 6.69, 38.16], [-9.09, 4.29, 37.42], [-7.37, 8.21, 37.41], [-5.75, 6.17, 37.2], [-5.15, 9.7, 37.2], [-7.98, 8.11, 35.07], [-8.55, 4.58, 35.08], [-10.57, 8.06, 34.72], [-6.45, 6.1, 34.71], [-7.05, 10.03, 34.1], [-4.43, 7.57, 34.1], [-7.19, 5.93, 32.28], [-9.83, 8.45, 32.24], [-9.8, 5.9, 31.73], [-7.72, 9.82, 31.72], [-6.35, 7.76, 31.03], [-5.8, 11.31, 30.99], [-8.09, 9.67, 28.78], [-9.28, 5.78, 29.32], [-8.67, 3.46, 29.32], [-7.56, 7.35, 29.01], [-7.06, 6.04, 26.74], [-4.4, 9.97, 26.73], [-6.68, 4.21, 38.16], [-7.25, 0.68, 38.16], [-7.09, -1.72, 37.42], [-5.37, 2.2, 37.41], [-3.75, 0.16, 37.2], [-3.15, 3.69, 37.2], [-5.98, 2.1, 35.07], [-6.54, -1.43, 35.08], [-8.57, 2.05, 34.72], [-4.44, 0.09, 34.71], [-5.05, 4.02, 34.1], [-2.43, 1.56, 34.1], [-5.15, -0.03, 32.24], [-7.94, 2.32, 32.35], [-7.72, -0.11, 31.7], [-5.81, 3.86, 31.75], [-4.31, 1.87, 31.18], [-3.67, 5.58, 30.89], [-6.39, 3.87, 29.43], [-7.15, 0.12, 29.32], [-10.43, 9.82, 29.16], [-5.73, 1.85, 28.23], [-3.63, 0.61, 27.56], [-3.78, 3.01, 27.3]], "largest_force_eV_per_A": 0.029}, "notes_on_the_results": {"warnings": ["The slab of AlAs carries a field, by which its levels are put 0.20 eV higher at the interface than in its middle. The values are less sure for that.", "Alone, the slab of AlAs has states deep in its gap, as a face that isn't fully reconstructed does. Its bare levels, the dipole and the work may therefore be far from a real surface's, and so may the line-up where the crystals hardly bond.", "The joined cell has rearranged, moving an atom of Se in CuSe₂ by 2.1 Å, and another search could end elsewhere.", "The crystals have begun to react or mix, and the values include that. These atoms have lost at least half of their shortest bonds to their own crystal, and are bonded to the other: 2 Se of CuSe₂ (from Cu to Al) and 1 Se of CuSe₂ (from Se to Al).", "In the joined cell, through much of the slab of CuSe₂, some distances between neighbours have changed by about 0.4 Å beyond any strain, so it may no longer have the structure that is named."]}, "run_times": ["structure search with the learned potential PET-MAD and D3 (236 atoms): 709 s on 16 vCPUs (AMD EPYC).", "r²SCAN+rVV10 potentials and edges of a bulk crystal in our DFT code (2 atoms): 4 s on 16 vCPUs (AMD EPYC).", "HSE06 band edges of a bulk crystal in our DFT code (2 atoms): 6 s on 16 vCPUs (AMD EPYC).", "r²SCAN+rVV10 relaxation of a slab in our DFT code, 5 runs (96 to 236 atoms): 148 to 2,518 s each on 16 vCPUs (AMD EPYC, Intel Xeon).", "r²SCAN+rVV10 single point of a slab in our DFT code, 2 runs (236 atoms): 826 to 1,212 s each on 60 vCPUs (AMD EPYC, Intel Xeon).", "r²SCAN+rVV10 single point of a slab in our DFT code, 3 runs (96 to 140 atoms): 223 to 286 s each on 16 vCPUs (AMD EPYC, Intel Xeon)."]}